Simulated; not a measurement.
{"material": "amorphous Al₅₂La₂₉Ta₁₀Si₉ oxide", "family": "silicate, aluminate and oxynitride glasses", "design": {"Al": 52, "Mg": 0, "Sr": 0, "La": 29, "Y": 0, "Sc": 0, "Ta": 10, "Ti": 0, "nitrogen": 0}, "nominal_atomic_percent": {"Al": 19.66, "La": 10.96, "Ta": 3.78, "Si": 3.4, "O": 62.19}, "method": "One small cell of this glass, which a learned potential quenched from the melt. r²SCAN in the DFT code relaxed the atoms without spin, in a cell whose volume the potential had set, and HSE06 was run on the result. A gap lies between a cell's highest filled and lowest empty levels at Γ, so tail and defect states count. The formation energy is from the elements' crystals and O₂ and N₂ molecules, with no correction. The quench is many orders of magnitude faster than any real melt's, and the glass has no hydrogen or pores, so a deposited film may be denser or lighter. This composition may crystallise or unmix when it is really melted.", "check_against_measurements": "None of these values has been checked against measurements.", "atoms_in_the_cell": {"Al": 16, "La": 9, "O": 51, "Si": 3, "Ta": 3}, "shows_crystalline_order": false, "formation_energy_ev_per_atom": -3.308, "r2scan_gap_ev": 4.328, "hse06_gap_ev": 5.394, "relaxation": {"converged": true, "steps": 10, "energy_change_ev": -0.153, "largest_force_left_ev_per_angstrom": 0.048}, "structure_from_the_learned_potential": {"cubic_cell_side_angstrom": 10.38, "positions_angstrom": {"Al": [[3.142, 5.521, 3.369], [3.143, 1.693, 7.453], [1.918, 2.559, 3.753], [0.578, 3.221, 6.636], [2.836, 5.254, 8.844], [0.044, 4.904, 4.115], [1.993, 7.323, 0.798], [3.362, 6.56, 5.989], [9.618, 6.563, 9.691], [3.528, 2.354, 10.301], [9.745, 7.369, 1.955], [1.936, 8.531, 3.734], [4.584, 4.095, 6.175], [8.733, 9.608, 0.352], [1.026, 0.329, 5.96], [0.641, 6.158, 7.237]], "La": [[5.123, 6.151, 0.703], [8.996, 8.558, 4.942], [3.304, 8.877, 8.455], [7.011, 5.084, 3.817], [6.1, 1.187, 5.237], [0.435, 3.194, 9.774], [8.878, 1.656, 2.821], [6.34, 1.051, 9.606], [7.815, 4.626, 7.516]], "O": [[9.94, 0.237, 6.886], [2.702, 9.891, 2.888], [3.784, 5.14, 7.368], [7.334, 10.317, 1.176], [0.442, 6.44, 0.63], [3.092, 6.78, 9.706], [6.311, 3.952, 5.908], [3.074, 6.534, 1.92], [0.924, 1.637, 2.659], [5.682, 9.771, 3.719], [4.804, 2.172, 1.099], [7.34, 1.275, 7.328], [1.777, 2.697, 7.825], [0.868, 9.355, 4.872], [2.612, 7.065, 4.397], [7.828, 9.138, 6.916], [4.512, 4.484, 2.503], [9.123, 3.751, 3.918], [3.617, 2.263, 3.514], [8.567, 10.324, 9.151], [7.079, 4.794, 1.418], [1.67, 4.354, 3.536], [5.623, 9.318, 8.286], [0.404, 4.918, 5.923], [2.061, 1.476, 0.311], [0.884, 8.268, 2.304], [8.887, 7.862, 0.285], [9.594, 3.178, 7.71], [2.025, 7.174, 7.017], [2.077, 9.051, 0.164], [6.259, 2.628, 3.304], [5.34, 8.521, 0.806], [9.573, 6.822, 7.947], [1.102, 2.067, 5.321], [1.095, 5.156, 8.609], [7.333, 6.794, 5.897], [8.373, 8.449, 2.667], [6.73, 3.508, 9.444], [3.122, 4.001, 10.023], [4.649, 7.664, 6.515], [8.673, 2.688, 0.639], [10.059, 0.03, 1.122], [2.483, 0.152, 6.924], [4.074, 1.392, 8.922], [4.19, 2.41, 6.295], [6.498, 6.511, 8.63], [6.097, 6.994, 2.783], [4.031, 5.199, 4.926], [8.86, 4.974, 9.86], [9.705, 6.366, 3.463], [8.216, 0.369, 4.546]], "Si": [[7.766, 3.983, 0.229], [8.485, 0.144, 7.537], [4.805, 2.868, 2.586]], "Ta": [[6.409, 8.837, 2.32], [1.549, 0.047, 1.501], [6.374, 7.793, 7.307]]}}, "structure_relaxed_by_dft": {"cubic_cell_side_angstrom": 10.38, "positions_angstrom": {"Al": [[3.152, 5.515, 3.381], [3.162, 1.717, 7.478], [1.912, 2.535, 3.743], [0.581, 3.221, 6.614], [2.819, 5.197, 8.881], [0.055, 4.913, 4.107], [2.058, 7.281, 0.755], [3.342, 6.553, 5.998], [9.699, 6.532, 9.696], [3.506, 2.316, 10.342], [9.752, 7.399, 1.966], [1.952, 8.542, 3.738], [4.596, 4.096, 6.209], [8.708, 9.577, 0.32], [1.052, 0.334, 5.986], [0.655, 6.152, 7.264]], "La": [[5.152, 6.137, 0.709], [9.008, 8.586, 4.905], [3.347, 8.875, 8.478], [6.994, 5.097, 3.841], [6.088, 1.125, 5.221], [0.383, 3.127, 9.729], [8.846, 1.667, 2.777], [6.385, 1.131, 9.593], [7.828, 4.72, 7.503]], "O": [[9.953, 0.258, 6.893], [2.731, 9.865, 2.849], [3.768, 5.118, 7.404], [7.291, 10.276, 1.129], [0.48, 6.451, 0.684], [3.127, 6.741, 9.704], [6.323, 3.999, 5.931], [3.089, 6.53, 1.931], [0.916, 1.581, 2.674], [5.654, 9.729, 3.702], [4.817, 2.184, 1.113], [7.363, 1.314, 7.332], [1.799, 2.747, 7.799], [0.913, 9.368, 4.901], [2.587, 7.052, 4.399], [7.805, 9.183, 6.846], [4.529, 4.474, 2.532], [9.123, 3.769, 3.931], [3.614, 2.244, 3.516], [8.55, 10.305, 9.119], [7.151, 4.819, 1.438], [1.672, 4.332, 3.531], [5.631, 9.351, 8.283], [0.42, 4.929, 5.928], [2.054, 1.401, 0.307], [0.83, 8.382, 2.346], [8.915, 7.835, 0.272], [9.6, 3.176, 7.69], [2.015, 7.187, 7.022], [2.063, 9.004, 0.157], [6.264, 2.599, 3.313], [5.288, 8.49, 0.805], [9.576, 6.808, 7.945], [1.121, 2.065, 5.323], [1.071, 5.184, 8.668], [7.34, 6.793, 5.887], [8.345, 8.429, 2.66], [6.675, 3.652, 9.431], [3.047, 3.95, 10.077], [4.627, 7.661, 6.535], [8.576, 2.651, 0.545], [10.013, 0.036, 1.1], [2.5, 0.171, 6.966], [4.088, 1.407, 8.949], [4.227, 2.403, 6.316], [6.506, 6.589, 8.605], [6.089, 6.983, 2.788], [4.016, 5.194, 4.954], [8.902, 4.955, 9.849], [9.735, 6.388, 3.477], [8.202, 0.394, 4.499]], "Si": [[7.761, 4.017, 0.208], [8.481, 0.157, 7.513], [4.807, 2.859, 2.609]], "Ta": [[6.378, 8.812, 2.297], [1.508, 10.361, 1.511], [6.365, 7.833, 7.27]]}}, "run_times": ["a learned potential's quench at 7 K/ps in LAMMPS, 4 melts to a run, 4 runs (399 to 402 atoms): 2,458 to 2,512 s each on 4 vCPUs (Intel Xeon).", "a learned potential's quench of 6 small cells in LAMMPS (82 atoms): 144 s on 4 vCPUs (Intel Xeon).", "r²SCAN relaxation, 6 runs (79 to 82 atoms): 30 to 78 s each on 16 vCPUs (AMD EPYC, Intel Xeon).", "r²SCAN single point, 6 runs (79 to 82 atoms): 7 to 22 s each on 16 vCPUs (AMD EPYC, Intel Xeon).", "HSE06 single point, 6 runs (79 to 82 atoms): 14 to 25 s each on 16 vCPUs (AMD EPYC, Intel Xeon)."]}